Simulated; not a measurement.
{"property": "how strain changes a point defect's energies", "host": "polar Hf0.5Zr0.5O2 with its cations ordered", "formula": "HfZrO4", "defect": "Zn on a site of Hf", "symbol": "Zn_Hf", "method": "Plane-wave PAW DFT, in a supercell of 144 sites with one k-point away from Γ, Gaussian smearing of 0.01 eV and no symmetry, at 0 K and without vibrations, dispersion or spin–orbit coupling. Each charge starts from its own lowest site, structure and spin, which a search of many sites, rebonded shapes and random moves had found in r²SCAN and HSE06, without strain. HSE06 relaxed the atoms to 0.005 eV/Å without strain, and to 0.01 at each strain of the series. DD-r²SCAN and r²SCAN each moved the atoms again, without strain. Each method has its own lattice and elastic constants, and its cutoff's middle is 510 eV in HSE06, 570 eV in DD-r²SCAN and 570 eV in r²SCAN. DD-r²SCAN is a dielectric-dependent global hybrid on r²SCAN, whose 20.5% of exact exchange is the inverse of r²SCAN's optical permittivity. Each relaxed cell was searched for lower electronic states. A strained one starts from the unstrained structure and magnetic order, so another form may come lower under strain. Dipoles come from the stress less the perfect supercell's, averaged over the defect's own symmetry. Charged formation energies have Kumagai and Oba's correction, with r²SCAN's static permittivity and its slope in the strain. Their dipoles take the band edge's own slope, in place of the program's estimated offset.", "known_error": "Against measurements, and as a share of their mean size, HSE06 missed the volumes of 12 dopants in Si, Ge, GaAs and diamond by 20% on average, the pressure shifts of 16 levels in Si, Ge, GaAs and InP by 19%, and the traceless dipoles of 6 defects in Si and diamond by 26%, with every clear sign right. Most of those levels' shifts are largely the band's own. No other host was checked, and so no oxide or nitride.", "definitions": "Strain and stress are positive in tension. The conventional cell's a lies along x and its b in the plane of x and y, and tensors are listed as xx, yy, zz, yz, xz and xy. The elastic dipole is minus the formation energy's slope in the strain, with the atoms' chemical potentials fixed. The relaxation volume is that energy's slope in the pressure, where 1 Å³ is 6.24 meV/GPa. It's the crystal's change of volume at a fixed number of sites. An atom's listed neighbours are only its nearest, and may leave out bonds that are over about a tenth longer. A charged defect's values depend on where its electrons go, and have the Fermi level tied to the valence band's top unless they name the conduction band. Where a strain splits either edge, dipoles and slopes take its mean, while the series takes the highest valence state and the lowest conduction one. Under biaxial strain the crystal is a film on the named plane with a free face, and under uniaxial stress a bar along the named direction with free sides, both by linear elasticity. The values hold only for the printed form and its copies under the host's symmetry. Any form on an unlike site or along an unlike bond wasn't strained, though it can lie close in energy and have slopes of the other sign.", "notes": ["At the charge 0: The search had doubts of its own about this state, such as a rearranged host or a poor fit to a point charge."], "host_crystal": {"space_group": "Pc", "a_b_c_Å": {"HSE06": [5.256, 5.046, 5.072], "DD-r²SCAN": [5.242, 5.034, 5.059], "r²SCAN": [5.265, 5.051, 5.078]}, "β_in_HSE06_degrees": 90.2, "volume_per_atom_Å3": {"HSE06": 11.21, "DD-r²SCAN": 11.13, "r²SCAN": 11.25}, "bulk_modulus_GPa": {"HSE06": 215, "DD-r²SCAN": 227, "r²SCAN": 214}, "elastic_constants_in_HSE06_GPa": {"C11": 370, "C12": 141, "C13": 105, "C22": 415, "C23": 132, "C25": 3, "C33": 406, "C35": 3, "C44": 95, "C46": -2, "C55": 88, "C66": 130}, "band_gap_eV": {"HSE06": 5.63, "DD-r²SCAN": 6.36, "r²SCAN": 4.47}, "gap_under_pressure_meV_per_GPa": {"HSE06": 10.9, "DD-r²SCAN": 13.5, "r²SCAN": 13.0}, "dipole_to_add_per_unit_charge_for_the_conduction_band_in_HSE06_eV": [-0.3, 3.6, 4.3, 0.0, 0.6, 0.0]}, "states": [{"charge": 0, "net_spin_μB": 0, "structure_in_HSE06": {"point_group_within_0.1_Å": "1", "in_words": "One Zn has 5 O at 1.94 to 2.26 Å, and lies 0.33 Å from a site of Hf, which in the perfect crystal has 7 neighbours at a mean 2.15 Å. One O lies between the sites, with 1 O at 1.45 Å, 1 Zn at 1.96 Å and 1 Zr at 2.24 Å. A site of O, which in the perfect crystal has 3 neighbours at a mean 2.11 Å, is empty, with 1 Zr at 2.26 Å, 1 Zn at 2.31 Å and 1 Hf at 2.32 Å from its middle. The host's other largest moves are O by 0.34 Å.", "nearest_atoms_Å": ["O 0.40 0.46 -0.37", "Zn 0.22 -1.20 0.65", "O 1.84 0.31 -0.45", "O -1.17 -1.98 1.75", "O 1.54 -2.37 1.79", "O 1.39 -2.30 -0.83", "O 0.82 0.04 2.44", "Zr 0.07 1.75 -2.17", "Hf -2.50 1.81 0.56"]}, "Bader_charges_and_volumes_in_HSE06": "Zn +1.42 e and 8.9 Å³; O -0.70 e and 11.7 Å³; the perfect host's Hf +2.78 e and 9.7 Å³; the perfect host's O -1.38 e and 11.9 Å³; the perfect host's Zr +2.74 e and 9.8 Å³", "elastic_dipole_eV": {"HSE06": [0.8, 6.6, 10.6, 2.3, -2.7, 1.3], "DD-r²SCAN": [0.2, 6.4, 10.5, 2.2, -2.8, 1.4], "r²SCAN": [0.4, 6.5, 10.3, 2.1, -2.8, 1.3]}, "relaxation_volume_Å3": {"HSE06": 4.3, "DD-r²SCAN": 4.0, "r²SCAN": 4.2}, "slopes_of_the_formation_energy": {"meV_per_%_of_biaxial_strain": {"(0 0 1)": {"HSE06": -12, "DD-r²SCAN": -4, "r²SCAN": -7}}, "meV_per_%_of_strain_under_uniaxial_stress": {"[1 0 0]": {"HSE06": 29, "DD-r²SCAN": 36, "r²SCAN": 34}}}}, {"charge": -2, "net_spin_μB": 0, "structure_in_HSE06": {"point_group_within_0.1_Å": "1", "in_words": "One Zn has 4 O at 2.00 to 2.16 Å and 1 O at 2.33 Å, and lies 0.22 Å from a site of Hf, which in the perfect crystal has 7 neighbours at a mean 2.15 Å.", "nearest_atoms_Å": ["Zn 0.00 0.00 0.00", "O -0.93 1.54 -0.89", "O 0.54 0.85 1.83", "O -1.41 -1.14 1.08", "O 1.75 0.89 -0.91", "O 1.28 -1.56 1.16"]}, "Bader_charges_and_volumes_in_HSE06": "Zn +1.42 e and 9.1 Å³", "elastic_dipole_eV": {"HSE06": [0.4, 6.7, 6.6, 1.0, 1.1, 0.2], "DD-r²SCAN": [0.2, 6.5, 6.5, 1.1, 1.0, 0.1], "r²SCAN": [0.0, 6.0, 6.3, 1.0, 1.0, 0.1]}, "relaxation_volume_Å3": {"HSE06": 3.2, "DD-r²SCAN": 3.0, "r²SCAN": 2.9}, "relaxation_volume_with_the_Fermi_level_at_the_conduction_band_Å3": {"HSE06": -0.3, "DD-r²SCAN": -1.4, "r²SCAN": -1.2}, "slopes_of_the_formation_energy": {"meV_per_%_of_biaxial_strain": {"(0 0 1)": {"HSE06": -32, "DD-r²SCAN": -28, "r²SCAN": -23}}, "meV_per_%_of_strain_under_uniaxial_stress": {"[1 0 0]": {"HSE06": 26, "DD-r²SCAN": 29, "r²SCAN": 28}}}}], "levels": [{"transition": "(0/-2)", "above_the_valence_band_eV": {"HSE06": 1.41, "DD-r²SCAN": 1.67, "r²SCAN": 0.55}, "growth_of_its_distance_from_the_valence_band_meV_per_GPa": {"HSE06": -4, "DD-r²SCAN": -3, "r²SCAN": -4}, "growth_of_its_distance_from_the_conduction_band_meV_per_GPa": {"HSE06": 15, "DD-r²SCAN": 17, "r²SCAN": 17}}], "agreement_of_the_methods": "Each of the defect's volumes and slopes has 3 methods. Of the 8 that aren't close to zero, they agree on every sign, and their range is a median 17% of the largest size. They agree on the order of the charges' volumes. With r²SCAN in a supercell of 312 sites with its own shape and k-point, the relaxation volume of the charge 0 is 4.2 Å³ against 4.2, which differs by 0% of the host's volume per atom. Its dipole's components change by up to 0.3 eV and its principal values by 0.3, of at most 11.6. With r²SCAN in a supercell of 312 sites with its own shape and k-point, the relaxation volume of the charge -2 is 2.9 Å³ against 2.9, which differs by 0% of the host's volume per atom. Its dipole's components change by up to 0.1 eV and its principal values by 0.1, of at most 7.2.", "series_in_HSE06": {"hydrostatic_pressure": {"volume_change_%": [-1.5, 0.0, 1.5], "pressure_GPa": [3.38, 0.0, -3.06], "band_gap_eV": [5.668, 5.627, 5.598], "charge_0": {"change_in_formation_energy_meV": [85, 0, -89], "mean_distance_from_Zn_to_its_3_nearest_O_Å": [1.99, 1.996, 2.001]}, "charge_-2": {"change_in_formation_energy_meV": [64, 0, -64], "mean_distance_from_Zn_to_its_4_nearest_O_Å": [2.083, 2.091, 2.098]}, "(0/-2)_above_the_valence_band_eV": [1.395, 1.405, 1.418]}, "biaxial_strain_on_(0 0 1)": {"strain_%": [-2.0, -1.0, 0.0, 1.0, 2.0], "stress_GPa": [-10.21, -4.89, 0.0, 4.36, 8.01], "volume_change_per_unit_strain": 1.42, "band_gap_eV": [5.648, 5.638, 5.627, 5.625, 5.643], "rise_of_the_valence_top_beyond_its_mean_slope_meV": [0, -1, 0, -4, -19], "charge_0": {"change_in_formation_energy_meV": [-16, 3, 0, -20, -51], "mean_distance_from_Zn_to_its_3_nearest_O_Å": [1.977, 1.986, 1.996, 2.006, 2.016]}, "charge_-2": {"change_in_formation_energy_meV": [12, 23, 0, -41, -86], "mean_distance_from_Zn_to_its_4_nearest_O_Å": [2.076, 2.083, 2.091, 2.099, 2.111]}, "(0/-2)_above_the_valence_band_eV": [1.419, 1.415, 1.405, 1.395, 1.387]}, "uniaxial_stress_along_[1 0 0]": {"strain_%": [-1.0, 0.0, 1.0], "stress_GPa": [-3.24, 0.0, 2.98], "volume_change_per_unit_strain": 0.55, "band_gap_eV": [5.607, 5.627, 5.648], "charge_0": {"change_in_formation_energy_meV": [-33, 0, 26], "mean_distance_from_Zn_to_its_3_nearest_O_Å": [1.997, 1.996, 1.994]}, "charge_-2": {"change_in_formation_energy_meV": [-30, 0, 21], "mean_distance_from_Zn_to_its_4_nearest_O_Å": [2.087, 2.091, 2.095]}, "(0/-2)_above_the_valence_band_eV": [1.406, 1.405, 1.403]}}, "run_times": ["HSE06 relaxation and search for lower states of the perfect supercell, in the DFT code (144 atoms): 38 s on one H100.", "HSE06 relaxation and search for lower states, in the DFT code, 2 runs (144 atoms): 38 to 40 s each on one H200.", "HSE06 relaxations and searches for lower states under strain of the perfect supercell, in the DFT code, 2 runs (144 atoms): 71 to 140 s each on one H200.", "HSE06 relaxations and searches for lower states under strain of the perfect supercell, in the DFT code (144 atoms): 72 s on one H100.", "HSE06 relaxations and searches for lower states under strain, in the DFT code, 2 runs (144 atoms): 237 to 266 s each on one H200.", "DD-r²SCAN relaxation and search for lower states of the perfect supercell, in the DFT code (144 atoms): 51 s on one H100.", "DD-r²SCAN relaxation and search for lower states, in the DFT code, 2 runs (144 atoms): 50 to 61 s each on one H200.", "r²SCAN relaxation and search for lower states of the perfect supercell, in the DFT code (144 atoms): 185 s on 8 vCPUs (AMD EPYC).", "r²SCAN relaxation and search for lower states, in the DFT code, 2 runs (144 atoms): 472 to 659 s each on 8 vCPUs (Intel Xeon).", "r²SCAN relaxation and search for lower states of the perfect supercell, in the DFT code (312 atoms): 691 s on 32 vCPUs (AMD EPYC).", "r²SCAN relaxation and search for lower states, in the DFT code, 2 runs (312 atoms): 481 to 859 s each on 32 vCPUs (Intel Xeon)."]}